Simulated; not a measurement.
{"formula": "V12PdPt3", "space_group": "Pmmm", "property": "altermagnetism and spin splitting", "method": {"name": "r²SCAN", "program": "dft", "known_error": "Its classing of a given order agreed with a second analysis for all 137 antiferromagnets in our tests, so it is as sure as the calculated order and structure."}, "notes": ["In the calculated order, spins are opposed in all of the V3–V4 pairs at 2.40 Å and in all of the V4–V4 pairs at 2.40 Å. An element's sites are numbered as they come in the structure. The real crystal's pattern can be another.", "The values leave out spin–orbit coupling.", "The remaining notes are on the crystal's structure and ground state.", "r²SCAN can give a metal moments that are too large, or that the real one lacks, and can choose the wrong order."], "structure": {"cell": {"a": 4.793, "b": 4.791, "c": 9.59}, "sites": [["V", "2m", 0, 0.252, 0], ["V", "2n", 0, 0.2519, 0.5], ["V", "2s", 0.5, 0, 0.1252], ["V", "2s", 0.5, 0, 0.375], ["V", "4x", 0.2475, 0.5, 0.2509], ["Pd", "1f", 0.5, 0.5, 0], ["Pt", "1h", 0.5, 0.5, 0.5], ["Pt", "2q", 0, 0, 0.2495]], "relaxed_in": "r²SCAN", "starting_structure": "a guess, made by putting other elements into another crystal's structure, and relaxing or resizing it with learned potentials"}, "values": {"is_altermagnet": false, "largest_spin_moment_within_a_sphere_μB": 0.99}, "ground_state": {"method": "r²SCAN", "program": "dft", "energy_above_hull_meV_per_atom": 22, "magnetic_order": "antiferromagnetic"}, "notes_on_the_results": {"notes": ["It isn't an altermagnet, since an inversion takes one spin's atoms to the other's, which makes the two spins' bands the same at every k-point. None of the orders that were searched is one."]}}